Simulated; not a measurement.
{"material": "P6₃/mmc Pt₂B(0001) on P-3c1 Mg₄Nb₂O₉(0001)", "family": "metals on semiconductors and insulators", "design": {"substrate": "Mg4Nb2O9", "film": "Pt2B", "fit": 1}, "method": "One abrupt interface between two stoichiometric slabs in vacuum, at 0 K, with the film strained to the substrate. Indices are on the axes of each space group's standard setting. Each crystal was relaxed beforehand in r²SCAN+rVV10 in VASP. The learned potential PET-MAD ranked its faces and endings, and with D3 chose the arrangement, and but for magnetic metals and some other magnets set the film's thinning and inner displacements and each slab's far face, which DFT holds as they are. r²SCAN+rVV10 in our DFT code (PAW, 480 eV, dipole correction) relaxed up to 6 Å on each side of the interface, and the same atoms of each slab alone, for up to three pairs of endings. The values are those of the pair with the highest work of separation less the cost of its two cuts, which is the potential's less what the bare slabs gain in DFT. Band edges are those of the unstrained bulk crystals in HSE06, plus any spin–orbit shift from r²SCAN in VASP, lined up by the atoms' potentials in each slab's middle, and followed to the interface along any field there.", "check_against_measurements": {"summary": "The barriers were compared with published measurements on 249 pairs, whatever face was measured and with a pair's two barriers related by its measured gap, and were 0.45 eV off for electrons and 0.53 for holes (root mean square), with the largest misses on wide gaps. Their differences between two substrates under one metal beat predicting none, though for electrons only narrowly without the gaps of over 5 eV, but those between two metals on one substrate didn't: they were 0.44 eV off against 0.38, though 70% of those measured at 0.2 eV or more had the right sign. The works were compared with those of 62 pairs, mostly from liquid drops on ceramics or glass and then raised by 28% (the median by which the solid metals' calculated surface energies exceed their liquids' measured surface tensions), and were 0.76 J/m² too high on average, most of all on nitrides, SiC and diamond, and their differences were worse than predicting none (1.04 against 0.54 J/m²). The dipole is unchecked. Where two metals' barriers were calculated to differ by 0.65 eV or more, the measured difference was typically a third of that, so a ranking of metals is the calculation's, and may not hold in real contacts. The 25 electron barriers that were calculated at 0.6 eV or less, with 1.5 eV or more for holes, were 0.5 eV too low on average. About a fifth of the library was added after this comparison: most of its magnets, ordered alloys and semimetals, every crystal of over 24 atoms, and those with Pr, Nd or a noble gas. Eleven electron barriers with those metals, seven of them Cr's, were then 0.77 eV off, or 0.43 without Cr on BN, which was 2.2 eV too low. Three more were stopped unfinished.", "properties": {"electron barrier": {"bar": "missed, with an error in a change of substrate of 0.63 eV, against a bar of 0.40 and 1.31 for predicting no change", "least_change_taken_as_resolved": "0.65 eV"}, "hole barrier": {"bar": "missed, with an error in a change of substrate of 0.80 eV, against a bar of 0.40 and 1.71 for predicting no change", "least_change_taken_as_resolved": "0.8 eV"}}, "failed": {"a barrier's change between two metals on one substrate": "an error of 0.44 eV, against a bar of 0.40 and 0.38 for predicting no change", "work of separation": "an error in a change of 1.04 J/m², against a bar of 0.45 and 0.54 for predicting no change"}}, "known_limit": "Against measurements of liquid metals on crystals with a gap, this method's works of separation did worse than predicting no change. They are those of ideal, clean faces, and can be many times the measured ones, above all on diamond, SiC and nitrides.", "warnings": ["Only those faces of Mg₄Nb₂O₉ that have small cells were tried, so it may have one of lower energy.", "Nothing tests how far the two crystals would react in time, or whether this interface could be grown. Other faces, endings or oxygen contents can give very different values."], "substrate": {"formula": "Mg4Nb2O9", "space_group": "P-3c1", "lattice_lengths_A": [5.138, 5.138, 13.939], "face": "(0001)", "cells_in_the_ending": 1, "outer_planes_before_relaxing": "Mg, O₃ at 0.9 Å, Nb at 1.7 Å, Mg at 2.4 Å", "on_the_relaxed_bare_face": "each element's outermost atom lies at a depth of 0.0 Å for Mg, 0.3 Å for O and 1.1 Å for Nb", "hse06_gap_eV": 5.25, "r2scan_rvv10_gap_without_spin_orbit_coupling_eV": 4.14, "spin_orbit_coupling_included": true, "bare_ionisation_energy_eV": 6.45, "bare_electron_affinity_eV": 1.21}, "film": {"formula": "Pt2B", "space_group": "P6_3/mmc", "lattice_lengths_A": [2.923, 2.923, 10.326], "face": "(0001)", "cells_in_the_ending": 1, "outer_planes_before_relaxing": "Pt, B at 1.4 Å, Pt at 2.8 Å", "on_the_relaxed_bare_face": "each element's outermost atom lies at a depth of 0.0 Å for Pt and 1.3 Å for B", "note": "The lattice lengths are the unstrained crystal's, and the bare levels the strained film's.", "bare_work_function_eV": 5.39}, "fit": "3 cells of Pt₂B(0001) on 1 of Mg₄Nb₂O₉(0001), with [1-100] along [11-20], in 22.9 Å² and 72 atoms; the film is strained by +1.5% and +1.5% in the plane and −1.2% along its normal", "values": {"electron_barrier_eV": 2.36, "hole_barrier_eV": 2.88, "work_of_separation_J_per_m2": 0.96, "shortest_distance_across_A": 2.75, "interface_dipole_eV": 1.82}, "standard_errors": {}, "definitions": {"electron_barrier_eV": "The substrate's conduction edge less the Fermi level.", "hole_barrier_eV": "The Fermi level less the substrate's valence edge.", "work_of_separation_J_per_m2": "The energy to part the interface into two relaxed slabs, with the film still strained.", "shortest_distance_across_A": "The shortest distance between an atom of the substrate and one of the film.", "interface_dipole_eV": "How far joining raises the film's levels against the substrate's, from where a common vacuum level puts them."}, "search": ["the learned potential PET-MAD, with D3's dispersion, relaxed 32 placings, and has a work of separation of 1.05 J/m² for this one", "Mg₄Nb₂O₉ ends, before relaxing and in one cell of its face, in Mg, O₃ at 0.9 Å, Nb at 1.7 Å, Mg at 2.4 Å", "Pt₂B ends, before relaxing and in one cell of its face, in Pt, B at 1.4 Å, Pt at 2.8 Å"], "other_endings": [], "bonding": "shortest distance across 2.75 Å (Pt–O, the film's atom first); contacts within 1.17 times their covalent radii and 0.7 Å of both atoms' shortest: Pt–Mg 13.1 per nm² at 2.84–2.86 Å", "structure": {"cell_A": [[5.138, 0.0, 0.0], [-2.569, 4.449, 0.0], [0.0, 0.0, 48.0]], "symbols": "Mg O O O Nb Mg O O O Mg Nb O O O Mg Mg O O O Nb Mg O O O Mg Nb O O O Mg Mg O O O Nb Mg O O O Mg Nb O O O Mg Pt B Pt Pt B Pt Pt B Pt Pt B Pt Pt B Pt Pt B Pt Pt B Pt Pt B Pt Pt B Pt", "substrate_atoms": 45, "positions_from_the_learned_potential_A": [[-0.0, 2.96, 6.6], [4.18, 1.39, 6.94], [1.68, 0.13, 6.94], [1.84, 2.92, 6.95], [2.57, 4.45, 7.76], [2.57, 1.48, 8.33], [-1.81, 3.15, 9.26], [0.74, 1.3, 9.26], [1.06, 4.44, 9.26], [-0.0, 2.97, 10.12], [2.57, 4.45, 10.77], [1.6, 3.03, 11.58], [-0.85, 4.32, 11.58], [-0.75, 1.55, 11.58], [2.57, 1.48, 12.53], [-0.0, 2.97, 12.98], [0.97, 1.42, 13.93], [3.42, 0.13, 13.93], [3.32, 2.9, 13.93], [0.0, 0.0, 14.73], [2.57, 1.48, 15.42], [-0.75, 1.29, 16.24], [1.82, 3.16, 16.24], [1.49, 0.0, 16.24], [-0.0, 2.97, 17.06], [0.0, 0.0, 17.75], [-1.6, 3.03, 18.55], [0.85, 4.32, 18.55], [0.75, 1.55, 18.55], [2.57, 1.48, 19.5], [-0.0, 2.97, 19.95], [4.17, 1.42, 20.9], [1.72, 0.13, 20.9], [1.82, 2.9, 20.9], [2.57, 4.45, 21.72], [2.57, 1.48, 22.38], [-1.81, 3.16, 23.21], [0.74, 1.31, 23.21], [1.07, 4.44, 23.21], [-0.0, 2.97, 24.17], [-0.0, 0.0, 24.72], [1.63, 3.05, 25.52], [-0.88, 4.34, 25.52], [-0.75, 1.52, 25.52], [2.57, 1.49, 26.11], [1.72, 3.0, 41.4], [2.59, 1.51, 40.1], [1.73, 2.99, 38.66], [2.59, 1.51, 36.32], [1.73, 2.99, 34.95], [2.59, 1.51, 33.59], [1.73, 2.99, 31.25], [2.6, 1.5, 29.83], [1.75, 2.96, 28.5], [1.72, 0.03, 41.4], [0.02, 3.0, 40.1], [1.73, 0.03, 38.66], [0.02, 2.99, 36.32], [1.73, 0.03, 34.95], [0.02, 2.99, 33.59], [1.72, 0.01, 31.25], [0.03, 2.99, 29.83], [1.75, 0.04, 28.5], [-0.85, 1.51, 41.4], [0.02, 0.03, 40.1], [-0.84, 1.51, 38.66], [0.02, 0.03, 36.32], [-0.84, 1.51, 34.95], [0.02, 0.02, 33.59], [-0.83, 1.5, 31.25], [0.03, 0.02, 29.82], [-0.84, 1.5, 28.49]], "relaxed_positions_A": [[-0.0, 2.96, 6.6], [4.18, 1.39, 6.94], [1.68, 0.13, 6.94], [1.84, 2.92, 6.95], [2.57, 4.45, 7.76], [2.57, 1.48, 8.33], [-1.81, 3.15, 9.26], [0.74, 1.3, 9.26], [1.06, 4.44, 9.26], [-0.0, 2.97, 10.12], [2.57, 4.45, 10.77], [1.6, 3.03, 11.58], [-0.85, 4.32, 11.58], [-0.75, 1.55, 11.58], [2.57, 1.48, 12.53], [0.0, 2.97, 12.98], [0.97, 1.42, 13.93], [3.42, 0.13, 13.93], [3.32, 2.9, 13.93], [0.0, 0.0, 14.73], [2.57, 1.48, 15.42], [-0.75, 1.29, 16.24], [1.82, 3.16, 16.24], [1.49, 0.0, 16.24], [0.0, 2.97, 17.06], [0.0, 0.0, 17.75], [-1.6, 3.03, 18.55], [0.85, 4.32, 18.55], [0.75, 1.55, 18.55], [2.57, 1.48, 19.5], [0.0, 2.97, 19.95], [4.17, 1.42, 20.9], [1.72, 0.13, 20.9], [1.82, 2.9, 20.9], [2.57, 4.45, 21.71], [2.57, 1.48, 22.37], [-1.81, 3.15, 23.22], [0.75, 1.31, 23.22], [1.07, 4.45, 23.22], [0.0, 2.97, 24.16], [0.0, 0.0, 24.7], [1.62, 3.06, 25.53], [-0.88, 4.32, 25.53], [-0.72, 1.52, 25.54], [2.57, 1.48, 26.01], [1.73, 3.0, 41.21], [2.6, 1.52, 39.9], [1.75, 3.0, 38.46], [2.6, 1.51, 36.12], [1.75, 3.0, 34.76], [2.6, 1.51, 33.39], [1.72, 2.97, 31.05], [2.59, 1.49, 29.64], [1.73, 2.98, 28.3], [1.73, 0.04, 41.21], [0.03, 3.0, 39.9], [1.75, 0.03, 38.46], [0.03, 3.0, 36.12], [1.75, 0.03, 34.76], [0.03, 3.0, 33.39], [1.72, -0.01, 31.05], [0.02, 2.97, 29.66], [1.74, 0.02, 28.3], [-0.83, 1.52, 41.21], [0.03, 0.04, 39.9], [-0.82, 1.51, 38.46], [0.03, 0.03, 36.12], [-0.82, 1.51, 34.76], [0.03, 0.03, 33.39], [-0.84, 1.48, 31.04], [0.02, 0.01, 29.65], [-0.83, 1.5, 28.29]], "largest_force_eV_per_A": 0.044}, "run_times": ["structure search with the learned potential PET-MAD and D3 (72 atoms): 115 s on 16 vCPUs (AMD EPYC).", "r²SCAN+rVV10 potentials and edges of a bulk crystal in our DFT code (30 atoms): 8 s on 16 vCPUs (AMD EPYC).", "HSE06 band edges of a bulk crystal in our DFT code (30 atoms): 11 s on 60 vCPUs (AMD EPYC).", "r²SCAN+rVV10 relaxation of a slab in our DFT code, 3 runs (27 to 72 atoms): 32 to 313 s each on 16 vCPUs (AMD EPYC, Intel Xeon).", "r²SCAN+rVV10 single point of a slab in our DFT code, 3 runs (27 to 72 atoms): 44 to 219 s each on 16 vCPUs (AMD EPYC, Intel Xeon)."]}